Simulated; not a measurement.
{"material": "P6₃/mmc La(0001) on P6₃/mmc WSe₂(0001)", "family": "metals on semiconductors and insulators", "design": {"substrate": "WSe2", "film": "La", "fit": 1}, "method": "One abrupt interface between two stoichiometric slabs in vacuum, at 0 K, with the film strained to the substrate. Indices are on the axes of each space group's standard setting. Each crystal was relaxed beforehand in r²SCAN+rVV10 in VASP. The learned potential PET-MAD ranked its faces and endings, and with D3 chose the arrangement, and but for magnetic metals and some other magnets set the film's thinning and inner displacements and each slab's far face, which DFT holds as they are. r²SCAN+rVV10 in our DFT code (PAW, 480 eV, dipole correction) relaxed up to 6 Å on each side of the interface, and the same atoms of each slab alone, for up to three pairs of endings. The values are those of the pair with the highest work of separation less the cost of its two cuts, which is the potential's less what the bare slabs gain in DFT. Band edges are those of the unstrained bulk crystals in HSE06, plus any spin–orbit shift from r²SCAN in VASP, lined up by the atoms' potentials in each slab's middle, and followed to the interface along any field there.", "check_against_measurements": {"summary": "The barriers were compared with published measurements on 249 pairs, whatever face was measured and with a pair's two barriers related by its measured gap, and were 0.45 eV off for electrons and 0.53 for holes (root mean square), with the largest misses on wide gaps. Their differences between two substrates under one metal beat predicting none, though for electrons only narrowly without the gaps of over 5 eV, but those between two metals on one substrate didn't: they were 0.44 eV off against 0.38, though 70% of those measured at 0.2 eV or more had the right sign. The works were compared with those of 62 pairs, mostly from liquid drops on ceramics or glass and then raised by 28% (the median by which the solid metals' calculated surface energies exceed their liquids' measured surface tensions), and were 0.76 J/m² too high on average, most of all on nitrides, SiC and diamond, and their differences were worse than predicting none (1.04 against 0.54 J/m²). The dipole is unchecked. Where two metals' barriers were calculated to differ by 0.65 eV or more, the measured difference was typically a third of that, so a ranking of metals is the calculation's, and may not hold in real contacts. The 25 electron barriers that were calculated at 0.6 eV or less, with 1.5 eV or more for holes, were 0.5 eV too low on average. About a fifth of the library was added after this comparison: most of its magnets, ordered alloys and semimetals, every crystal of over 24 atoms, and those with Pr, Nd or a noble gas. Eleven electron barriers with those metals, seven of them Cr's, were then 0.77 eV off, or 0.43 without Cr on BN, which was 2.2 eV too low. Three more were stopped unfinished.", "properties": {"electron barrier": {"bar": "missed, with an error in a change of substrate of 0.63 eV, against a bar of 0.40 and 1.31 for predicting no change", "least_change_taken_as_resolved": "0.65 eV"}, "hole barrier": {"bar": "missed, with an error in a change of substrate of 0.80 eV, against a bar of 0.40 and 1.71 for predicting no change", "least_change_taken_as_resolved": "0.8 eV"}}, "failed": {"a barrier's change between two metals on one substrate": "an error of 0.44 eV, against a bar of 0.40 and 0.38 for predicting no change", "work of separation": "an error in a change of 1.04 J/m², against a bar of 0.45 and 0.54 for predicting no change"}}, "known_limit": "Against measurements of liquid metals on crystals with a gap, this method's works of separation did worse than predicting no change. They are those of ideal, clean faces, and can be many times the measured ones, above all on diamond, SiC and nitrides.", "warnings": ["Nothing tests how far the two crystals would react in time, or whether this interface could be grown. Other faces, endings or oxygen contents can give very different values."], "substrate": {"formula": "WSe2", "space_group": "P6_3/mmc", "lattice_lengths_A": [3.299, 3.299, 13.083], "face": "(0001)", "cells_in_the_ending": 1, "outer_planes_before_relaxing": "Se, W at 1.7 Å", "on_the_relaxed_bare_face": "each element's outermost atom lies at a depth of 0.0 Å for Se and 1.7 Å for W", "hse06_gap_eV": 1.42, "r2scan_rvv10_gap_without_spin_orbit_coupling_eV": 1.12, "spin_orbit_coupling_included": true, "bare_ionisation_energy_eV": 5.12, "bare_electron_affinity_eV": 3.7}, "film": {"formula": "La", "space_group": "P6_3/mmc", "lattice_lengths_A": [3.75, 3.75, 11.956], "face": "(0001)", "cells_in_the_ending": 1, "outer_planes_before_relaxing": "La, La at 3.0 Å", "note": "The lattice lengths are the unstrained crystal's, and the bare levels the strained film's.", "bare_work_function_eV": 3.34}, "fit": "3 cells of La(0001) on 4 of WSe₂(0001), with [01-10] along [11-20], in 37.7 Å² and 60 atoms; the film is strained by +1.6% and +1.6% in the plane and −1.7% along its normal", "values": {"electron_barrier_eV": 0.44, "hole_barrier_eV": 0.97, "work_of_separation_J_per_m2": 1.04, "shortest_distance_across_A": 3.03, "interface_dipole_eV": -0.8}, "standard_errors": {}, "definitions": {"electron_barrier_eV": "The substrate's conduction edge less the Fermi level.", "hole_barrier_eV": "The Fermi level less the substrate's valence edge.", "work_of_separation_J_per_m2": "The energy to part the interface into two relaxed slabs, with the film still strained.", "shortest_distance_across_A": "The shortest distance between an atom of the substrate and one of the film.", "interface_dipole_eV": "How far joining raises the film's levels against the substrate's, from where a common vacuum level puts them."}, "search": ["the learned potential PET-MAD, with D3's dispersion, relaxed 32 placings, and has a work of separation of 1.31 J/m² for this one", "WSe₂ ends, before relaxing and in one cell of its face, in Se, W at 1.7 Å", "La ends, before relaxing and in one cell of its face, in La, La at 3.0 Å"], "other_endings": [], "bonding": "shortest distance across 3.03 Å (La–Se, the film's atom first); contacts within 1.17 times their covalent radii and 0.7 Å of both atoms' shortest: La–Se 18.6 per nm² at 3.03–3.33 Å", "structure": {"cell_A": [[6.599, 0.0, 0.0], [-3.299, 5.715, 0.0], [0.0, 0.0, 48.0]], "symbols": "Se W Se Se W Se Se W Se Se W Se Se W Se Se W Se Se W Se Se W Se Se W Se Se W Se Se W Se Se W Se Se W Se Se W Se Se W Se Se W Se La La La La La La La La La La La La", "substrate_atoms": 48, "positions_from_the_learned_potential_A": [[1.66, 0.95, 6.84], [0.0, 1.9, 8.51], [1.65, 0.95, 10.17], [-0.0, 1.9, 13.48], [1.65, 0.95, 15.15], [-0.0, 1.9, 16.81], [1.65, 0.95, 20.02], [-0.0, 1.9, 21.69], [1.65, 0.95, 23.36], [-0.02, 1.92, 26.64], [1.62, 0.97, 28.31], [-0.02, 1.92, 29.95], [0.01, 3.8, 6.84], [-1.65, 4.76, 8.51], [0.0, 3.8, 10.17], [-1.65, 4.76, 13.48], [-0.0, 3.81, 15.15], [-1.65, 4.76, 16.81], [-0.0, 3.81, 20.02], [-1.65, 4.76, 21.69], [-0.0, 3.81, 23.36], [-1.68, 4.77, 26.65], [-0.03, 3.82, 28.31], [-1.65, 4.8, 30.0], [4.96, 0.95, 6.84], [3.3, 1.9, 8.51], [4.95, 0.95, 10.17], [3.3, 1.9, 13.48], [4.95, 0.95, 15.15], [3.3, 1.9, 16.81], [4.95, 0.95, 20.02], [3.3, 1.9, 21.69], [4.95, 0.95, 23.36], [3.28, 1.93, 26.65], [4.93, 0.98, 28.31], [3.27, 1.89, 30.0], [3.31, 3.8, 6.84], [1.65, 4.76, 8.51], [3.3, 3.8, 10.17], [1.65, 4.76, 13.48], [3.3, 3.81, 15.15], [1.65, 4.76, 16.81], [3.3, 3.81, 20.02], [1.65, 4.76, 21.69], [3.3, 3.81, 23.36], [1.64, 4.77, 26.66], [3.28, 3.82, 28.34], [1.6, 4.8, 30.0], [3.18, 2.78, 41.16], [-2.32, 4.69, 38.43], [1.5, 4.74, 35.46], [3.23, 3.83, 32.46], [-0.12, 4.68, 41.16], [4.28, 0.88, 38.43], [1.51, 0.89, 35.38], [0.01, 5.69, 32.7], [-0.12, 0.87, 41.16], [0.98, 2.78, 38.43], [4.76, 2.8, 35.28], [-0.01, 1.91, 32.98]], "relaxed_positions_A": [[1.66, 0.95, 6.84], [0.0, 1.9, 8.51], [1.65, 0.95, 10.17], [0.0, 1.9, 13.48], [1.65, 0.95, 15.15], [0.0, 1.9, 16.81], [1.65, 0.95, 20.02], [0.0, 1.9, 21.69], [1.65, 0.95, 23.36], [-0.01, 1.91, 26.56], [1.61, 0.98, 28.25], [-0.0, 1.91, 29.96], [0.01, 3.8, 6.84], [-1.65, 4.76, 8.51], [0.0, 3.8, 10.17], [-1.65, 4.76, 13.48], [0.0, 3.81, 15.15], [-1.65, 4.76, 16.81], [0.0, 3.81, 20.02], [-1.65, 4.76, 21.69], [0.0, 3.81, 23.36], [-1.67, 4.76, 26.62], [-0.0, 3.78, 28.26], [-1.64, 4.78, 29.97], [4.96, 0.95, 6.84], [3.3, 1.9, 8.51], [4.95, 0.95, 10.17], [3.3, 1.9, 13.48], [4.95, 0.95, 15.15], [3.3, 1.9, 16.81], [4.95, 0.95, 20.02], [3.3, 1.9, 21.69], [4.95, 0.95, 23.36], [3.3, 1.92, 26.62], [4.98, 0.96, 28.26], [3.3, 1.88, 29.98], [3.31, 3.8, 6.84], [1.65, 4.76, 8.51], [3.3, 3.8, 10.17], [1.65, 4.76, 13.48], [3.3, 3.81, 15.15], [1.65, 4.76, 16.81], [3.3, 3.81, 20.02], [1.65, 4.76, 21.69], [3.3, 3.81, 23.36], [1.65, 4.76, 26.61], [3.28, 3.82, 28.3], [1.61, 4.78, 29.99], [2.13, 1.97, 41.43], [-3.36, 3.89, 38.7], [1.19, 4.04, 35.65], [3.26, 3.81, 32.53], [-1.16, 3.88, 41.43], [3.24, 0.08, 38.7], [1.19, -0.02, 35.66], [-0.13, 5.76, 32.66], [-1.16, 0.07, 41.43], [-0.06, 1.98, 38.7], [4.29, 2.02, 35.67], [-0.08, 1.89, 32.99]], "largest_force_eV_per_A": 0.071}, "run_times": ["structure search with the learned potential PET-MAD and D3 (60 atoms): 93 s on 16 vCPUs (AMD EPYC).", "r²SCAN+rVV10 potentials and edges of a bulk crystal in our DFT code (6 atoms): 6 s on 16 vCPUs (AMD EPYC).", "HSE06 band edges of a bulk crystal in our DFT code (6 atoms): 15 s on 16 vCPUs (AMD EPYC).", "r²SCAN+rVV10 relaxation of a slab in our DFT code, 2 runs (48 to 60 atoms): 77 to 937 s each on 16 vCPUs (AMD EPYC, Intel Xeon).", "r²SCAN+rVV10 single point of a slab in our DFT code, 2 runs (48 to 60 atoms): 66 to 249 s each on 16 vCPUs (AMD EPYC, Intel Xeon).", "r²SCAN+rVV10 relaxation of a slab in our DFT code (12 atoms): 135 s on 16 vCPUs (Intel Xeon).", "r²SCAN+rVV10 single point of a slab in our DFT code (12 atoms): 57 s on 16 vCPUs (Intel Xeon)."]}